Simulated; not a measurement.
{"reaction": "Ta(OH)3F2 + H2O → Ta(OH)4F + HF", "what": "Protolysis in the gas: the OH of H2O takes the place of F on Ta, and that leaves with its H.", "about": "One reaction of two uncharged molecules in the gas. The first is a precursor for atomic layer or chemical vapour deposition, a fragment of one or the product of its earlier exchanges, and the other a co-reactant, etchant, by-product or radical that it may meet. Such reactions run where doses overlap, and are only analogues of those on a surface. The reaction was listed by rule, so the same pair may react faster in another way, and its molecules may never have been made. Each is taken as a monomer, though some, such as BH3 and many of Al's, dimerise. Formulas show which atoms are joined, and no multiple bonds.", "method": {"program": "PySCF 2.15.1, in Gaussian basis sets with density fitting. Elements beyond Kr have scalar-relativistic core potentials, and lighter ones no relativity.", "search": "The learned potential OrbMol-v2 searched each molecule's shapes, conformers and spins. It sought the path from random guesses with the bonds half made, and by drawing the free molecules together, and followed each saddle down on both sides. Isomers of one complex are taken to interconvert freely.", "structures": "The lowest few forms of each molecule and the lowest path's saddles were relaxed in ωB97X-D3(BJ), in def2-TZVP with def2-SVP on C and H. So were that path's intermediates, and the reactants' complex and the deepest one where the potential binds them by over 34 kJ/mol, in one whole spin. That functional also gave the harmonic vibrations (by finite differences), the dipoles, the Mayer bond orders and the Hirshfeld charges, whose free atoms are spherical, spin-restricted Hartree–Fock ones.", "energies": "Single points on those structures in def2-TZVPD, with no counterpoise correction. ωB97M-V is the main method, and each molecule has the spin that is lowest in it. Open shells are unrestricted, and so is a singlet saddle, pair's complex or molecule with a partly filled d shell, where ωB97X-D3(BJ) finds that lower. Those states were tested for stability only in that functional, from which the others start. The d⁰ molecules of Cr, Ru and Os were tested too, unless a doubt says otherwise, but are taken as open shells only where all four functionals prefer that by 8 kJ/mol or more, since exact exchange favours it. Other singlet molecules are restricted and untested. r²SCAN has no exact exchange, and usually puts barriers too low. Spin–orbit coupling is left out, but for the levels of free O, OH and halogen atoms, which are from separate first-order PBE0 runs in our DFT code.", "CCSD(T)": "On restricted Hartree–Fock orbitals with a frozen core, in def2-TZVPP, plus MP2's change on going to def2-QZVPP. It isn't extrapolated to a complete basis. Transition metals' outer s and p shells, and the d shells of Ga to Br and In to I, are correlated in these valence bases with no counterpoise correction, which overbinds their saddles and complexes (by up to 26 kJ/mol, or 39%, in a few tests in MP2).", "thermal_terms": "Ideal gases at 1 bar, of rigid rotors with unscaled harmonic vibrations, each in one conformer. The entropy of modes under about 100 cm⁻¹ is damped by Grimme's formula. All the methods share these terms.", "rates": "Transition-state theory from the free reactants over each saddle, with Eckart's tunnelling. That is in series with their meeting, as hard spheres 5 Å across, and with the products' parting, by detailed balance with such a meeting (or for a single product, with its falling apart at kT/h). They're forward rates, in the limit of high pressure, with any complex in a steady state. An error of 10 kJ/mol changes one eightfold at 300 °C. The shared entropies' error can be tenfold too, and isn't in the spread."}, "known_errors": ["Against measurements on small molecules, ωB97M-V missed three of our five marks. Its reaction enthalpies are off by 7 kJ/mol on average (8%) in 27 cases with no transition metal, which passed, and by 20 (24%) in 14 with one, which missed. Its 16 rates of abstraction are off threefold on average, which passed. Its 12 other rates are off twentyfold, and their changes between like cases by 106%, which missed. The worst are its only two of transition metals: Ti(NMe2)4 with NH3 is ten million times too slow, for no known reason, and Fe(CO)4 with H2, which changes spin, 20,000 times too fast. Its 20 activation energies are off by 7 kJ/mol (42%), which missed. In that order CCSD(T), which lacks that Ti case, is off by 6%, 16%, elevenfold, eightfold and 21%. Four more cases have no calculated rate. Nearly all the rates are of silanes and germanes, and none is of Mo, W, Ru, Rh or Ir, nor of an exchange between centres, a silylation, an addition to an oxo or a transfer of O.", "In 47 random cases with a rate, most of them small, a separate search from other random starts gave one over ten times higher in 1 (2%), by 300,000 times, and over ten times lower in 2.", "DFT refines only the potential's lowest saddle for a stage, unless that fails. "], "molecules": {"Ta(OH)3F2": {"spin": "singlet", "reacting_bonds": ["Ta–F 1.92 Å, order 0.91"], "charges_e": ["Ta +0.92"], "dipole_D": 1.9, "symmetry_number": 1}, "H2O": {"spin": "singlet", "reacting_bonds": ["H–O 0.96 Å, order 1.00"], "dipole_D": 2.05, "symmetry_number": 2}, "Ta(OH)4F": {"spin": "singlet", "reacting_bonds": ["Ta–O 1.91 Å, order 1.13"], "charges_e": ["Ta +0.90"], "dipole_D": 0.06, "symmetry_number": 3}, "HF": {"spin": "singlet", "reacting_bonds": ["H–F 0.93 Å, order 0.97"], "dipole_D": 1.9, "symmetry_number": 1}}, "reaction_enthalpy_at_298_K_kJ_mol": {"ωB97M-V": 37.5, "PW6B95-D3(BJ)": 37.8, "PBE0-D3(BJ)": 37.0, "r²SCAN-D4": 41.1, "CCSD(T)": 34.0, "range": "7.1 kJ/mol, 19% of their mean size", "signs": "agree"}, "of_which_zero_point_kJ_mol": -2.3, "reaction_entropy_at_298_K_J_mol_K": -17.1, "ωB97M-V_reaction_free_energy_at_1_bar_kJ_mol": {"100 °C": 43.8, "200 °C": 45.2, "300 °C": 46.5, "400 °C": 47.5}, "paths": [{"whole_spin": "singlet", "tries": 88, "path": "The lowest found. A lower one may exist.", "stages": [{"no_barrier": "On the potential the free products can fall together into the reactants' complex with no barrier. ωB97X-D3(BJ) single points at 20 places on that approach, from +2 to -114 kJ/mol over those molecules in their lowest spins, show none over 4 kJ/mol, though one between two of them wouldn't show, and that functional and basis tend to bind more than ωB97M-V does."}], "lowest_complexes_found": [{"what": "the reactants' complex", "enthalpy_over_the_free_reactants_at_298_K_kJ_mol": {"ωB97M-V": -61.7, "PW6B95-D3(BJ)": -55.6, "PBE0-D3(BJ)": -54.8, "r²SCAN-D4": -61.2, "range": "6.9 kJ/mol, 12% of their mean size", "signs": "agree"}, "entropy_at_298_K_J_mol_K": -130.9, "parting": ["Ta–F 1.93 Å, order 0.91", "H–O 0.97 Å, order 0.96"], "forming": ["Ta–O 2.34 Å, order 0.32", "H–F 2.33 Å, order 0.00"], "charge_on_the_first_reactants_atoms_e": -0.22}]}], "rates": {"no_saddle": "The methods enter only by the reaction's free energy, so their agreement says nothing of the rate's error.", "°C": [100, 200, 300, 400], "log10_rate_constant_cm3_per_molecule_and_s": {"ωB97M-V": [-15.4, -14.2, -13.4, -12.9], "PW6B95-D3(BJ)": [-15.5, -14.3, -13.5, -12.9], "PBE0-D3(BJ)": [-15.3, -14.2, -13.4, -12.8], "r²SCAN-D4": [-15.9, -14.6, -13.8, -13.1], "CCSD(T)": [-14.9, -13.8, -13.1, -12.6], "range": [1.0, 0.8, 0.7, 0.5]}, "ωB97M-V_log10_chance_per_collision": [-6.2, -5.0, -4.3, -3.7], "ωB97M-V_limited_at_300_°C_by": "the products' parting, so this is only a ceiling, and the need to line up can make the real rate far lower"}, "run_times": ["search over shapes, conformers and spins, with the learned potential OrbMol-v2, 4 runs (2 to 10 atoms): 12 to 50 s each on 4 vCPUs (AMD EPYC, Intel Xeon).", "ωB97X-D3(BJ) relaxations and vibrations, and single points in four functionals, in PySCF, 2 runs (9 to 10 atoms): 544 to 794 s each on 8 vCPUs (AMD EPYC).", "ωB97X-D3(BJ) relaxations and vibrations, and single points in four functionals, in PySCF, 2 runs (2 to 3 atoms): 10 to 18 s each on 4 vCPUs (AMD EPYC).", "search for a reaction's path, with the learned potential OrbMol-v2 (12 atoms): 289 s on 16 vCPUs (AMD EPYC).", "ωB97X-D3(BJ) single points along a path, in PySCF (12 atoms): 229 s on 8 vCPUs (AMD EPYC).", "ωB97X-D3(BJ) relaxation of a complex, its vibrations, and single points in four functionals, in PySCF (12 atoms): 632 s on 8 vCPUs (AMD EPYC).", "CCSD(T) in a triple-zeta basis, and MP2 in that and a quadruple-zeta one, in PySCF, 2 runs (9 to 10 atoms): 1,039 to 1,073 s each on 16 vCPUs (AMD EPYC).", "CCSD(T) in a triple-zeta basis, and MP2 in that and a quadruple-zeta one, in PySCF, 2 runs (2 to 3 atoms): 4 to 5 s each on 4 vCPUs (AMD EPYC)."]}